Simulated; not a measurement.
{"formula": "Sr2Au6Sn3", "space_group": "P-62m", "property": "plasma frequency and Fermi velocity", "method": {"name": "r²SCAN", "program": "The DFT code and BoltzTraP2 26.3.1", "known_error": "In our tests on 28 metals, its plasma frequencies missed the measured ones by 13% in the median and were mostly too high, most of all in the magnets Fe and FeSn, at 1.7 and 2.6 times the measured."}, "notes": ["BoltzTraP2 interpolated the bands from 80 irreducible k-points. The sums over the Fermi surface are at 300 K, without spin–orbit coupling. The plasma frequency is Drude's, unscreened. All electrons are taken to have one mean free path λ, which isn't calculated. Correlations that make electrons heavier are left out."], "values": {"plasma_frequency_eV": 3.58, "rms_fermi_velocity_1e5_m_per_s": 5.4, "resistivity_times_mean_free_path_1e-16_ohm_m2": 24.2, "lowest_plasma_frequency_eV": 3.01, "highest_plasma_frequency_eV": 4.49, "resistivity_times_mean_free_path_along_best_axis_1e-16_ohm_m2": 16.6, "resistivity_times_mean_free_path_along_worst_axis_1e-16_ohm_m2": 31.5}, "structure": {"cell": {"a": 8.143, "c": 4.746}, "sites": [["Sr", "2c", "1/3", "2/3", 0], ["Au", "3f", 0.1984, 0, 0], ["Au", "3g", 0.6807, 0, 0.5], ["Sn", "3g", 0.3522, 0, 0.5]], "relaxed_in": "r²SCAN", "starting_structure": "a guess, made by putting other elements into a known structure and scaling its cell"}, "ground_state": {"method": "r²SCAN", "program": "dft", "energy_above_hull_meV_per_atom": 58, "magnetic_order": "none"}, "notes_on_the_results": {"notes": ["The plasma frequency is 3.01 eV in the ab plane and 4.49 along c, with a root mean square of 3.58. On their own k-mesh, these sums have 0.42 states per eV and atom at the Fermi level.", "The resistivity times λ is 31.5 × 10⁻¹⁶ Ω m² in the ab plane and 16.6 along c, with a harmonic mean of 24.2."]}, "run_times": {"this_property": ["r²SCAN single point with band energies (11 atoms, 225 k-points, bands at 42 k-points): 53 s on 4 vCPUs (Intel Xeon).", "r²SCAN single point with band energies, 2 runs (11 atoms, 225 k-points): 18 s (bands at 80 k-points) and 33 s (bands at 320 k-points) on 16 vCPUs (AMD EPYC).", "BoltzTraP2, band interpolation and Boltzmann transport, 2 runs (11 atoms): 7 s (7 bands, 42 irreducible k-points) and 8 s (6 bands, 80 irreducible k-points) on 4 vCPUs (AMD EPYC).", "Together these used 18 vCPU-minutes."]}}